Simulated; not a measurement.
{"formula": "Y5Pd2Ga4", "space_group": "Pbam", "property": "orbital make-up of the electronic states", "method": {"name": "r²SCAN, with Löwdin's projections of the states", "program": "our DFT code", "known_error": "In our tests on 61 crystals, our DFT code and VASP agreed within 0.05 eV on a centre and 1 point on a share nine times in ten, but another choice of orbitals often changes a share by 10 to 60% of itself, and typically moves a centre by 0.1 eV, or by 0.3 for an early metal's d and 0.7 for a metal's p."}, "notes": ["Our DFT code projects the states on free atoms' orbitals, made orthogonal by Löwdin's method, and our own script averages over energy, so counts and shares are approximate.", "A shell's centre is the mean energy of the middle 80% of its filled states, over all its element's atoms, and its marks are the means around their 10% and 90% points. Its count includes its share of the bonds, so a formally empty shell has one too.", "Energies are from the Fermi level, and states are counted down to −12 eV, or −17 for Y 4d, Ga 4s and Ga 4p. A shell may have gaps between its marks, so its centre is a mean and needn't be a level. Weight in a distant band can pull a mark far out, and the centre too.", "Densities of states are of both spins, and are converged to about 5%, except beside narrow peaks and in dips. Those at the Fermi level are averaged over about 0.1 eV, so beside a steep edge they take in its tail.", "The rest of the states lies in shells that aren't named, such as most elements' outer s, or in no orbital, as between the atoms. Most metals' empty p shells aren't projected on, so their neighbours' counts and shares take in part of that weight.", "The d shell of Y is wide enough to take in part of the neighbours' states, so its weight in the filled states and at the Fermi level can be too high."], "structure": {"cell": {"a": 7.828, "b": 17.3, "c": 3.576}, "sites": [["Y", "2a", 0, 0, 0], ["Y", "4g", 0.1123, 0.4185, 0], ["Y", "4g", 0.2066, 0.208, 0], ["Pd", "4h", 0.0004, 0.6968, 0.5], ["Ga", "4h", 0.1105, 0.8447, 0.5], ["Ga", "4h", 0.2069, 0.5648, 0.5]], "relaxed_in": "r²SCAN", "starting_structure": "a guess, made by putting other elements into another crystal's structure, and relaxing or resizing it with learned potentials"}, "values": {"filled_shells": {"Y 4d": {"electrons_per_atom": 2.0, "centre_eV": -2.28, "lower_mark_eV": -5.8, "upper_mark_eV": -0.3}, "Pd 4d": {"electrons_per_atom": 9.2, "centre_eV": -3.77, "lower_mark_eV": -4.4, "upper_mark_eV": -2.8}, "Ga 4s": {"electrons_per_atom": 1.2, "centre_eV": -6.3, "lower_mark_eV": -7.5, "upper_mark_eV": -2.9}, "Ga 4p": {"electrons_per_atom": 2.3, "centre_eV": -1.99, "lower_mark_eV": -4.6, "upper_mark_eV": -0.5}}, "states_at_the_fermi_level_per_eV_per_atom": 0.56, "mean_states_per_eV_per_atom_in_ranges_from_the_fermi_level": {"−1.5 to 0 eV": 0.56, "−0.3 to 0 eV": 0.46, "0 to 0.3 eV": 0.61, "0 to 1.5 eV": 0.63}, "shares_at_the_fermi_level_percent": {"Y 4d": 59, "Ga 4p": 27, "Pd 4d": 4, "Ga 4s": 2, "the rest": 9}, "states_at_the_fermi_level_per_eV_per_atom_of_its_element": {"Y 4d": 0.72, "Pd 4d": 0.11, "Ga 4s": 0.026, "Ga 4p": 0.41}}, "ground_state": {"method": "r²SCAN", "program": "our DFT code", "energy_above_hull_meV_per_atom": 68, "magnetic_order": "none"}, "notes_on_the_results": {"notes": ["Within 1.5 eV of the Fermi level the density of states, per eV and atom and averaged over about 0.1 eV, is highest (0.98) at +1.40 eV. Within 1.5 eV of the Fermi level it is lowest (0.40) at +0.65 eV."]}, "run_times": {"this_property": ["Our DFT code, r²SCAN single point with density of states (22 atoms, 150 k-points, 648-point k-mesh for the density of states): 2.0 min on 16 vCPUs (Intel Xeon)."]}}